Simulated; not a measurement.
{"formula": "ScAgAs2", "space_group": "P4/nmm", "property": "orbital make-up of the electronic states", "method": {"name": "r²SCAN, with Löwdin's projections of the states", "program": "our DFT code", "known_error": "In our tests on 61 crystals, our DFT code and VASP agreed within 0.05 eV on a centre and 1 point on a share nine times in ten, but another choice of orbitals often changes a share by 10 to 60% of itself, and typically moves a centre by 0.1 eV, or by 0.3 for an early metal's d and 0.7 for a metal's p."}, "notes": ["Our DFT code projects the states on free atoms' orbitals, made orthogonal by Löwdin's method, and our own script averages over energy, so counts and shares are approximate.", "A shell's centre is the mean energy of the middle 80% of its filled states, over all its element's atoms, and its marks are the means around their 10% and 90% points. Its count includes its share of the bonds, so a formally empty shell has one too.", "Energies are from the Fermi level, and states are counted down to −12 eV, or −17 for Sc 3d, As 4s and As 4p. A shell may have gaps between its marks, so its centre is a mean and needn't be a level. Weight in a distant band can pull a mark far out, and the centre too.", "Densities of states are of both spins, and are converged to about 5%, except beside narrow peaks and in dips. Those at the Fermi level are averaged over about 0.1 eV, so beside a steep edge they take in its tail.", "The rest of the states lies in shells that aren't named, such as most elements' outer s, or in no orbital, as between the atoms. Most metals' empty p shells aren't projected on, so their neighbours' counts and shares take in part of that weight.", "The d shell of Sc is wide enough to take in part of the neighbours' states, so its weight in the filled states and at the Fermi level can be too high."], "values": {"filled_shells": {"Sc 3d": {"electrons_per_atom": 1.8, "centre_eV": -2.18, "lower_mark_eV": -7.7, "upper_mark_eV": -0.5}, "Ag 4d": {"electrons_per_atom": 9.8, "centre_eV": -4.78, "lower_mark_eV": -6.0, "upper_mark_eV": -3.1}, "As 4s": {"electrons_per_atom": 1.7, "centre_eV": -10.76, "lower_mark_eV": -12.9, "upper_mark_eV": -5.5}, "As 4p": {"electrons_per_atom": 3.8, "centre_eV": -3.01, "lower_mark_eV": -6.5, "upper_mark_eV": -0.7}}, "states_at_the_fermi_level_per_eV_per_atom": 0.25, "mean_states_per_eV_per_atom_in_ranges_from_the_fermi_level": {"−1.5 to 0 eV": 0.54, "−0.3 to 0 eV": 0.35, "0 to 0.3 eV": 0.17, "0 to 1.5 eV": 0.19}, "shares_at_the_fermi_level_percent": {"As 4p": 64, "Sc 3d": 22, "Ag 4d": 5, "As 4s": 5, "the rest": 4}, "states_at_the_fermi_level_per_eV_per_atom_of_its_element": {"Sc 3d": 0.22, "Ag 4d": 0.053, "As 4s": 0.022, "As 4p": 0.32}}, "structure": {"origin_choice": 2, "cell": {"a": 3.834, "c": 10.183}, "sites": [["Sc", "2c", 0.25, 0.25, 0.2817], ["Ag", "2a", 0.75, 0.25, 0], ["As", "2b", 0.75, 0.25, 0.5], ["As", "2c", 0.25, 0.25, 0.8019]], "relaxed_in": "r²SCAN", "starting_structure": "a guess, made by putting other elements into a known structure and scaling its cell"}, "ground_state": {"method": "r²SCAN", "program": "our DFT code", "energy_above_hull_meV_per_atom": 112, "magnetic_order": "none"}, "notes_on_the_results": {"notes": ["Within 1.5 eV of the Fermi level the density of states, per eV and atom and averaged over about 0.1 eV, is highest (0.73) at −0.95 eV. Within 1.5 eV of the Fermi level it is lowest (0.11) at +0.55 eV."]}, "run_times": {"this_property": ["Our DFT code, r²SCAN single point with density of states (8 atoms, 324 k-points, 2,023-point k-mesh for the density of states): 12 s on 16 vCPUs (AMD EPYC)."]}}